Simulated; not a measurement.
{"reaction": "MoO2Br2 + BH3 → MoH(O)2Br + BH2Br", "what": "Exchange of ligands in the gas: Br on Mo changes places with H on the B of BH3.", "about": "One reaction of two uncharged molecules in the gas. The first is a precursor for atomic layer or chemical vapour deposition, a fragment of one or the product of its earlier exchanges, and the other a co-reactant, etchant, by-product or radical that it may meet. Such reactions run where doses overlap, and are only analogues of those on a surface. The reaction was listed by rule, so the same pair may react faster in another way, and its molecules may never have been made. Each is taken as a monomer, though some, such as BH3 and many of Al's, dimerise. Formulas show which atoms are joined, and no multiple bonds.", "method": {"program": "PySCF 2.15.1, in Gaussian basis sets with density fitting. Elements beyond Kr have scalar-relativistic core potentials, and lighter ones no relativity.", "search": "The learned potential OrbMol-v2 searched each molecule's shapes, conformers and spins. It sought the path from random guesses with the bonds half made, and by drawing the free molecules together, and followed each saddle down on both sides. Isomers of one complex are taken to interconvert freely.", "structures": "The lowest few forms of each molecule and the lowest path's saddles were relaxed in ωB97X-D3(BJ), in def2-TZVP with def2-SVP on C and H. So were that path's intermediates, and the reactants' complex and the deepest one where the potential binds them by over 34 kJ/mol, in one whole spin. That functional also gave the harmonic vibrations (by finite differences), the dipoles, the Mayer bond orders and the Hirshfeld charges, whose free atoms are spherical, spin-restricted Hartree–Fock ones.", "energies": "Single points on those structures in def2-TZVPD, with no counterpoise correction. ωB97M-V is the main method, and each molecule has the spin that is lowest in it. Open shells are unrestricted, and so is a singlet saddle, pair's complex or molecule with a partly filled d shell, where ωB97X-D3(BJ) finds that lower. Those states were tested for stability only in that functional, from which the others start. The d⁰ molecules of Cr, Ru and Os were tested too, unless a doubt says otherwise, but are taken as open shells only where all four functionals prefer that by 8 kJ/mol or more, since exact exchange favours it. Other singlet molecules are restricted and untested. r²SCAN has no exact exchange, and usually puts barriers too low. Spin–orbit coupling is left out, but for the levels of free O, OH and halogen atoms, which are from separate first-order PBE0 runs in our DFT code.", "CCSD(T)": "On restricted Hartree–Fock orbitals with a frozen core, in def2-TZVPP, plus MP2's change on going to def2-QZVPP. It isn't extrapolated to a complete basis. Transition metals' outer s and p shells, and the d shells of Ga to Br and In to I, are correlated in these valence bases with no counterpoise correction, which overbinds their saddles and complexes (by up to 26 kJ/mol, or 39%, in a few tests in MP2).", "thermal_terms": "Ideal gases at 1 bar, of rigid rotors with unscaled harmonic vibrations, each in one conformer. The entropy of modes under about 100 cm⁻¹ is damped by Grimme's formula. All the methods share these terms.", "rates": "Transition-state theory from the free reactants over each saddle, with Eckart's tunnelling. That is in series with their meeting, as hard spheres 5 Å across, and with the products' parting, by detailed balance with such a meeting (or for a single product, with its falling apart at kT/h). They're forward rates, in the limit of high pressure, with any complex in a steady state. An error of 10 kJ/mol changes one eightfold at 300 °C. The shared entropies' error can be tenfold too, and isn't in the spread."}, "known_errors": ["Against measurements on small molecules, ωB97M-V missed three of our five marks. Its reaction enthalpies are off by 7 kJ/mol on average (8%) in 27 cases with no transition metal, which passed, and by 20 (24%) in 14 with one, which missed. Its 16 rates of abstraction are off threefold on average, which passed. Its 12 other rates are off twentyfold, and their changes between like cases by 106%, which missed. The worst are its only two of transition metals: Ti(NMe2)4 with NH3 is ten million times too slow, for no known reason, and Fe(CO)4 with H2, which changes spin, 20,000 times too fast. Its 20 activation energies are off by 7 kJ/mol (42%), which missed. In that order CCSD(T), which lacks that Ti case, is off by 6%, 16%, elevenfold, eightfold and 21%. Four more cases have no calculated rate. Nearly all the rates are of silanes and germanes, and none is of Mo, W, Ru, Rh or Ir, nor of an exchange between centres, a silylation, an addition to an oxo or a transfer of O.", "In 47 random cases with a rate, most of them small, a separate search from other random starts gave one over ten times higher in 1 (2%), by 300,000 times, and over ten times lower in 2.", "DFT refines only the potential's lowest saddle for a stage, unless that fails. "], "molecules": {"MoO2Br2": {"spin": "singlet", "reacting_bonds": ["Mo–Br 2.38 Å, order 1.03"], "charges_e": ["Mo +0.83"], "dipole_D": 1.25, "symmetry_number": 2}, "BH3": {"spin": "singlet", "reacting_bonds": ["B–H 1.20 Å, order 0.98"], "charges_e": ["B +0.18"], "dipole_D": 0.0, "symmetry_number": 6}, "MoH(O)2Br": {"spin": "singlet", "reacting_bonds": ["Mo–H 1.70 Å, order 0.93"], "charges_e": ["Mo +0.83"], "dipole_D": 1.61, "symmetry_number": 1}, "BH2Br": {"spin": "singlet", "reacting_bonds": ["B–Br 1.89 Å, order 1.34"], "charges_e": ["B +0.15"], "dipole_D": 0.66, "symmetry_number": 2}}, "reaction_enthalpy_at_298_K_kJ_mol": {"ωB97M-V": 37.4, "PW6B95-D3(BJ)": 45.9, "PBE0-D3(BJ)": 44.3, "r²SCAN-D4": 51.6, "CCSD(T)": 47.3, "range": "14.2 kJ/mol, 31% of their mean size", "signs": "agree"}, "of_which_zero_point_kJ_mol": 1.3, "reaction_entropy_at_298_K_J_mol_K": 24.7, "ωB97M-V_reaction_free_energy_at_1_bar_kJ_mol": {"100 °C": 28.0, "200 °C": 25.4, "300 °C": 22.7, "400 °C": 20.0}, "paths": [{"whole_spin": "singlet", "tries": 64, "path": "The lowest found. A lower one may exist.", "stages": [{"no_barrier": "On the potential the free reactants can fall together into an intermediate with both the old and the new bonds with no barrier. ωB97X-D3(BJ) single points at 23 places on that approach, from +1 to -46 kJ/mol over those molecules in their lowest spins, show none over 4 kJ/mol, though one between two of them wouldn't show, and that functional and basis tend to bind more than ωB97M-V does."}, {"no_barrier": "On the potential the free products can fall together into an intermediate with both the old and the new bonds with no barrier. ωB97X-D3(BJ) single points at 21 places on that approach, from +1 to -119 kJ/mol over those molecules in their lowest spins, show none over 4 kJ/mol, though one between two of them wouldn't show, and that functional and basis tend to bind more than ωB97M-V does."}], "lowest_complexes_found": [{"what": "the reactants' complex", "enthalpy_over_the_free_reactants_at_298_K_kJ_mol": {"ωB97M-V": -74.2, "PW6B95-D3(BJ)": -89.4, "PBE0-D3(BJ)": -95.7, "r²SCAN-D4": -91.8, "range": "21.5 kJ/mol, 24% of their mean size", "signs": "agree"}, "entropy_at_298_K_J_mol_K": -146.0, "parting": ["Mo–Br 2.43 Å, order 1.09", "B–H 1.39 Å, order 0.41"], "forming": ["Mo–H 1.80 Å, order 0.53", "B–Br 3.75 Å, order 0.00"], "other_bonds_between_the_two": ["Mo–B 2.39 Å, order 0.28", "O–B 1.47 Å, order 0.85"], "charge_on_the_first_reactants_atoms_e": 0.09}, {"what": "an intermediate that of the reacting bonds has only the old Mo–Br and the new Mo–H, off the path that was found", "enthalpy_over_the_free_reactants_at_298_K_kJ_mol": {"ωB97M-V": -79.9, "PW6B95-D3(BJ)": -82.0, "PBE0-D3(BJ)": -83.8, "r²SCAN-D4": -76.9, "range": "6.9 kJ/mol, 9% of their mean size", "signs": "agree"}, "entropy_at_298_K_J_mol_K": -129.2, "parting": ["Mo–Br 2.42 Å, order 1.05", "B–H 2.83 Å, order 0.00"], "forming": ["Mo–H 1.66 Å, order 0.91", "B–Br 4.43 Å, order 0.00"], "other_bonds_between_the_two": ["O–B 1.36 Å, order 1.12"], "charge_on_the_first_reactants_atoms_e": -0.08}, {"what": "an intermediate with both the old and the new bonds", "enthalpy_over_the_free_reactants_at_298_K_kJ_mol": {"ωB97M-V": -45.3, "PW6B95-D3(BJ)": -55.3, "PBE0-D3(BJ)": -60.5, "r²SCAN-D4": -53.5, "range": "15.2 kJ/mol, 28% of their mean size", "signs": "agree"}, "entropy_at_298_K_J_mol_K": -149.3, "parting": ["Mo–Br 2.59 Å, order 0.58", "B–H 1.23 Å, order 0.79"], "forming": ["Mo–H 2.17 Å, order 0.16", "B–Br 2.10 Å, order 0.79"], "other_bonds_between_the_two": ["Mo–B 2.37 Å, order 0.33", "Mo–H 2.17 Å, order 0.16"], "charge_on_the_first_reactants_atoms_e": 0.15}]}], "rates": {"no_saddle": "The methods enter only by the reaction's free energy, so their agreement says nothing of the rate's error.", "°C": [100, 200, 300, 400], "log10_rate_constant_cm3_per_molecule_and_s": {"ωB97M-V": [-13.5, -12.3, -11.5, -11.0], "PW6B95-D3(BJ)": [-14.7, -13.2, -12.3, -11.6], "PBE0-D3(BJ)": [-14.5, -13.1, -12.2, -11.5], "r²SCAN-D4": [-15.5, -13.9, -12.8, -12.1], "CCSD(T)": [-14.9, -13.4, -12.4, -11.7], "range": [2.0, 1.6, 1.3, 1.1]}, "ωB97M-V_log10_chance_per_collision": [-4.3, -3.1, -2.4, -1.9], "ωB97M-V_limited_at_300_°C_by": "the products' parting, so this is only a ceiling, and the need to line up can make the real rate far lower"}, "run_times": ["search over shapes, conformers and spins, with the learned potential OrbMol-v2, 4 runs (4 to 5 atoms): 12 to 17 s each on 4 vCPUs (AMD EPYC).", "ωB97X-D3(BJ) relaxations and vibrations, and single points in four functionals, in PySCF, 2 runs (5 atoms): 125 to 280 s each on 8 vCPUs (AMD EPYC).", "ωB97X-D3(BJ) relaxations and vibrations, and single points in four functionals, in PySCF, 2 runs (4 atoms): 14 to 43 s each on 4 vCPUs (AMD EPYC).", "search for a reaction's path, with the learned potential OrbMol-v2 (9 atoms): 197 s on 16 vCPUs (AMD EPYC).", "ωB97X-D3(BJ) single points along a path, in PySCF, 2 runs (9 atoms): 180 to 332 s each on 8 vCPUs (AMD EPYC).", "ωB97X-D3(BJ) relaxation of a complex, its vibrations, and single points in four functionals, in PySCF, 3 runs (9 atoms): 780 to 846 s each on 8 vCPUs (AMD EPYC, Intel Xeon).", "CCSD(T) in a triple-zeta basis, and MP2 in that and a quadruple-zeta one, in PySCF, 2 runs (5 atoms): 313 to 796 s each on 8 vCPUs (AMD EPYC).", "CCSD(T) in a triple-zeta basis, and MP2 in that and a quadruple-zeta one, in PySCF, 2 runs (4 atoms): 5 to 48 s each on 4 vCPUs (AMD EPYC)."]}